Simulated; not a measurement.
{"formula": "Ti4Mo5", "space_group": "C2/m", "property": "orbital make-up of the electronic states", "method": {"name": "r²SCAN, with Löwdin's projections of the states", "program": "our DFT code", "known_error": "In our tests on 61 crystals, our DFT code and VASP agreed within 0.05 eV on a centre and 1 point on a share nine times in ten, but another choice of orbitals often changes a share by 10 to 60% of itself, and typically moves a centre by 0.1 eV, or by 0.3 for an early metal's d and 0.7 for a metal's p."}, "notes": ["Our DFT code projects the states on free atoms' orbitals, made orthogonal by Löwdin's method, and our own script averages over energy, so counts and shares are approximate.", "A shell's centre is the mean energy of the middle 80% of its filled states, over all its element's atoms, and its marks are the means around their 10% and 90% points. Its count includes its share of the bonds, so a formally empty shell has one too.", "Energies are from the Fermi level, and states are counted down to −17 eV. A shell may have gaps between its marks, so its centre is a mean and needn't be a level. Weight in a distant band can pull a mark far out, and the centre too.", "Densities of states are of both spins, and are converged to about 5%, except beside narrow peaks and in dips. Those at the Fermi level are averaged over about 0.1 eV, so beside a steep edge they take in its tail.", "The rest of the states lies in shells that aren't named, such as most elements' outer s, or in no orbital, as between the atoms. Most metals' empty p shells aren't projected on, so their neighbours' counts and shares take in part of that weight."], "values": {"filled_shells": {"Ti 3d": {"electrons_per_atom": 2.8, "centre_eV": -1.47, "lower_mark_eV": -3.3, "upper_mark_eV": -0.2}, "Mo 4d": {"electrons_per_atom": 5.4, "centre_eV": -2.01, "lower_mark_eV": -3.6, "upper_mark_eV": -0.5}}, "states_at_the_fermi_level_per_eV_per_atom": 1.05, "mean_states_per_eV_per_atom_in_ranges_from_the_fermi_level": {"−1.5 to 0 eV": 1.29, "−0.3 to 0 eV": 1.18, "0 to 0.3 eV": 1.03, "0 to 1.5 eV": 0.63}, "shares_at_the_fermi_level_percent": {"Ti 3d": 44, "Mo 4d": 42, "the rest": 14}, "states_at_the_fermi_level_per_eV_per_atom_of_its_element": {"Ti 3d": 1.05, "Mo 4d": 0.79}}, "structure": {"cell": {"a": 9.587, "b": 4.45, "c": 8.243, "beta": 125.77}, "sites": [["Ti", "4i", 0.3224, 0, 0.3327], ["Ti", "4i", 0.4385, 0, 0.7766], ["Mo", "2a", 0, 0, 0], ["Mo", "4i", 0.0975, 0, 0.4394], ["Mo", "4i", 0.2153, 0, 0.8936]], "relaxed_in": "r²SCAN", "starting_structure": "a guess, made by putting other elements into another crystal's structure, and relaxing or resizing it with learned potentials"}, "ground_state": {"method": "r²SCAN", "program": "our DFT code", "energy_above_hull_meV_per_atom": 7, "magnetic_order": "none"}, "notes_on_the_results": {"notes": ["Within 1.5 eV of the Fermi level the density of states, per eV and atom and averaged over about 0.1 eV, is highest (1.43) at −0.35 eV. Within 1.5 eV of the Fermi level it is lowest (0.48) at +0.75 eV."]}, "run_times": {"this_property": ["Our DFT code, r²SCAN single point with density of states (9 atoms, 9×9×9 k-mesh, 17×17×17 k-mesh for the density of states): 66 s on 16 vCPUs (AMD EPYC)."]}}